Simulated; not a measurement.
{"material": "I-42m Cu₂CdSnS₄(001) on Fm-3m RbI(100)", "family": "junctions of semiconductors and insulators", "design": {"substrate": "RbI", "film": "Cu2CdSnS4", "fit": 1}, "method": "One abrupt interface between two stoichiometric slabs in vacuum, at 0 K, with the film strained to the substrate. Indices are on the axes of each space group's standard setting. Each crystal was relaxed beforehand in r²SCAN+rVV10 in VASP. The learned potential PET-MAD ranked its faces and endings, and with D3 chose the arrangement, and but for magnetic metals and some other magnets set the film's thinning and inner displacements and each slab's far face, which DFT holds as they are. r²SCAN+rVV10 in our DFT code (PAW, 480 eV, dipole correction) relaxed up to 6 Å on each side of the interface, and the same atoms of each slab alone, for up to three pairs of endings. The values are those of the pair with the highest work of separation less the cost of its two cuts, which is the potential's less what the bare slabs gain in DFT. Band edges are those of the unstrained bulk crystals in HSE06, plus any spin–orbit shift from r²SCAN in VASP, lined up by the atoms' potentials in each slab's middle, and followed to the interface along any field there.", "check_against_measurements": {"summary": "The valence offsets were compared with published measurements on 103 pairs, whatever face was measured, and the conduction offsets on 40, many of them derived from measured gaps. They were 0.91 and 0.93 eV off (root mean square). Half of the valence offsets were within 0.38 eV, but 19 missed by over 1 eV, and the worst by 3.9 eV. Sorted afterwards, those with a face that is said to be made neutral by a partly filled plane, or with a warning of a field, did no better than predicting no change, and those with a gap of over 6 eV were about 1.2 eV off. The work and the dipole are unchecked. About a fifth of the library was added after this comparison: most of its magnets, ordered alloys and semimetals, every crystal of over 24 atoms, and those with Pr, Nd or a noble gas.", "properties": {"valence offset": {"bar": "missed, with a mean error in a change of 0.92 eV, against a bar of 0.35 and 1.76 for predicting no change", "least_change_taken_as_resolved": "0.95 eV"}, "conduction offset": {"bar": "missed, with a mean error in a change of 0.70 eV, against a bar of 0.35 and 1.42 for predicting no change", "least_change_taken_as_resolved": "0.95 eV"}}}, "warnings": ["Nothing tests how far the two crystals would react in time, or whether this interface could be grown. Other faces, endings or oxygen contents can give very different values."], "caution": "Some of these results are doubtful; see the notes after them.", "substrate": {"formula": "RbI", "space_group": "Fm-3m", "lattice_lengths_A": [7.315, 7.315, 7.315], "face": "(100)", "cells_in_the_ending": 1, "outer_planes_before_relaxing": "RbI, RbI at 3.7 Å", "on_the_relaxed_bare_face": "each element's outermost atom lies at a depth of 0.0 Å for I and 0.0 Å for Rb", "hse06_gap_eV": 4.61, "r2scan_rvv10_gap_without_spin_orbit_coupling_eV": 4.42, "spin_orbit_coupling_included": true, "bare_ionisation_energy_eV": 5.89, "bare_electron_affinity_eV": 1.29}, "film": {"formula": "Cu2CdSnS4", "space_group": "I-42m", "lattice_lengths_A": [5.559, 5.559, 10.857], "face": "(001)", "cells_in_the_ending": 1, "outer_planes_before_relaxing": "Cu, S₂ at 1.2 Å, CdSn at 2.7 Å (the cut goes through a plane of Cu₂, and leaves it partly filled, with Cu)", "on_the_relaxed_bare_face": "each element's outermost atom lies at a depth of 0.0 Å for Cu, 0.1 Å for S, 1.5 Å for Cd and 1.5 Å for Sn", "note": "The lattice lengths are the unstrained crystal's, and the bare levels the strained film's.", "hse06_gap_eV": 1.07, "r2scan_rvv10_gap_without_spin_orbit_coupling_eV": 0.29, "spin_orbit_coupling_included": true, "bare_ionisation_energy_eV": 5.64, "bare_electron_affinity_eV": 4.57}, "fit": "4 cells of Cu₂CdSnS₄(001) on 5 of RbI(100), with [100] along [01-3], in 133.8 Å² and 210 atoms; the film is strained by +4.0% and +4.0% in the plane and −6.2% along its normal", "values": {"valence_offset_eV": 0.95, "conduction_offset_eV": -2.59, "work_of_separation_J_per_m2": 0.24, "shortest_distance_across_A": 2.68, "interface_dipole_eV": 0.69, "alignment": "straddling (type I), with the lower conduction edge in Cu₂CdSnS₄ and the higher valence edge in Cu₂CdSnS₄"}, "standard_errors": {}, "definitions": {"valence_offset_eV": "The film's valence edge less the substrate's.", "conduction_offset_eV": "The film's conduction edge less the substrate's.", "work_of_separation_J_per_m2": "The energy to part the interface into two relaxed slabs, with the film still strained.", "shortest_distance_across_A": "The shortest distance between an atom of the substrate and one of the film.", "interface_dipole_eV": "How far joining raises the film's levels against the substrate's, from where a common vacuum level puts them."}, "search": ["the learned potential PET-MAD, with D3's dispersion, relaxed 32 placings, and has a work of separation of 0.28 J/m² for this one", "RbI ends, before relaxing and in one cell of its face, in RbI, RbI at 3.7 Å", "Cu₂CdSnS₄ ends, before relaxing and in one cell of its face, in Cu, S₂ at 1.2 Å, CdSn at 2.7 Å (the cut goes through a plane of Cu₂, and leaves it partly filled, with Cu)"], "other_endings": [], "bonding": "shortest distance across 2.68 Å (Cu–I, the film's atom first); contacts within 1.17 times their covalent radii and 0.7 Å of both atoms' shortest: Cu–I 1.5 per nm² at 2.68–2.69 Å, S–Rb 3.0 per nm² at 3.42–3.68 Å, Cu–Rb 1.5 per nm² at 3.54–3.56 Å", "structure": {"cell_A": [[5.173, 10.345, 0.0], [-10.345, 5.173, 0.0], [0.0, 0.0, 56.0]], "symbols": "Rb I Rb I Rb I Rb I Rb I Rb I Rb I Rb I Rb I Rb I Rb I Rb I Rb I Rb I Rb I Rb I Rb I Rb I Rb I Rb I Rb I Rb I Rb I Rb I Rb I Cu S S Cd Sn S S Cu Cu S S Cd Sn S S Cu Cu S S Cd Sn S S Cu Cu S S Cd Sn S S Cu Cu S S Cd Sn S S Cu Cu S S Cd Sn S S Cu Cu S S Cd Sn S S Cu Cu S S Cd Sn S S Cu Cu S S Cd Sn S S Cu Cu S S Cd Sn S S Cu Cu S S Cd Sn S S Cu Cu S S Cd Sn S S Cu Cu S S Cd Sn S S Cu Cu S S Cd Sn S S Cu Cu S S Cd Sn S S Cu Cu S S Cd Sn S S Cu Cu S S Cd Sn S S Cu Cu S S Cd Sn S S Cu Cu S S Cd Sn S S Cu Cu S S Cd Sn S S Cu", "substrate_atoms": 50, "positions_from_the_learned_potential_A": [[-5.17, 5.18, 7.38], [-2.59, 7.76, 7.35], [-2.58, 7.77, 11.01], [-0.0, 5.17, 11.02], [-5.17, 5.17, 14.68], [-2.59, 7.76, 14.68], [-2.58, 7.72, 18.41], [-5.19, 5.19, 18.35], [-5.25, 5.05, 22.08], [-2.67, 7.72, 22.18], [-5.17, 10.35, 7.38], [-2.59, 12.94, 7.35], [-2.58, 12.94, 11.01], [-0.0, 10.35, 11.02], [-5.17, 10.35, 14.68], [-2.59, 12.93, 14.68], [-2.59, 12.91, 18.29], [-5.16, 10.29, 18.35], [-5.12, 10.39, 22.08], [-2.6, 12.9, 21.79], [0.0, 0.0, 7.38], [-7.76, 7.76, 7.35], [-7.75, 7.77, 11.01], [-5.18, 5.17, 11.02], [0.0, 0.0, 14.68], [-7.76, 7.76, 14.68], [-7.77, 7.76, 18.4], [-10.34, 5.17, 18.35], [5.09, 10.3, 22.06], [-7.7, 7.73, 22.17], [0.0, 5.18, 7.38], [2.59, 7.76, 7.35], [2.6, 7.77, 11.01], [-5.18, 10.35, 11.02], [0.0, 5.17, 14.68], [2.59, 7.76, 14.68], [2.6, 7.73, 18.28], [-0.0, 5.15, 18.38], [-0.01, 5.14, 22.18], [2.55, 7.64, 21.79], [0.0, 10.35, 7.38], [-2.59, 2.59, 7.35], [-2.58, 2.6, 11.01], [5.17, 10.35, 11.02], [0.0, 10.35, 14.68], [-2.59, 2.59, 14.68], [-2.6, 2.57, 18.28], [-0.01, 10.31, 18.36], [0.06, 10.33, 22.09], [-2.58, 2.65, 21.79], [-7.78, 9.0, 48.65], [-7.01, 7.02, 48.6], [-3.37, 8.4, 48.6], [-6.49, 11.59, 47.16], [-5.19, 7.71, 47.14], [-4.57, 5.84, 45.67], [-5.8, 9.58, 45.67], [-3.9, 10.29, 44.58], [-7.78, 9.0, 44.6], [-3.17, 8.38, 43.49], [-7.21, 7.04, 43.49], [-5.19, 7.71, 42.04], [-6.48, 11.59, 42.04], [-5.86, 9.73, 40.6], [-4.52, 5.7, 40.6], [-7.77, 9.0, 39.5], [-3.89, 10.3, 39.5], [-7.05, 7.09, 38.39], [-3.33, 8.33, 38.4], [-6.48, 11.59, 36.95], [-5.19, 7.71, 36.95], [-4.56, 5.85, 35.51], [-5.81, 9.58, 35.51], [-3.89, 10.3, 34.41], [-7.77, 9.0, 34.41], [-3.17, 8.38, 33.3], [-7.21, 7.04, 33.31], [-5.19, 7.71, 31.86], [-6.48, 11.59, 31.86], [-5.86, 9.73, 30.42], [-4.52, 5.7, 30.42], [-7.77, 8.98, 29.31], [-3.89, 10.29, 29.31], [-7.04, 7.09, 28.2], [-3.33, 8.34, 28.19], [-3.88, 3.85, 26.76], [-5.19, 7.71, 26.73], [-4.53, 5.85, 25.3], [-5.85, 9.57, 25.3], [-2.58, 6.65, 24.69], [-5.19, 14.17, 48.65], [-4.43, 12.19, 48.6], [-5.96, 3.23, 48.6], [-9.07, 6.42, 47.16], [-2.61, 12.88, 47.14], [-1.99, 11.02, 45.67], [-8.39, 4.4, 45.67], [-6.48, 5.12, 44.58], [-5.19, 14.18, 44.6], [-5.76, 3.21, 43.49], [-4.62, 12.21, 43.49], [-2.6, 12.88, 42.04], [-9.07, 6.42, 42.04], [-8.44, 4.55, 40.6], [-1.93, 10.87, 40.6], [-5.19, 14.18, 39.5], [-6.48, 5.13, 39.5], [-4.47, 12.26, 38.39], [-5.91, 3.16, 38.4], [-9.07, 6.42, 36.95], [-2.6, 12.88, 36.95], [-1.98, 11.02, 35.51], [-8.39, 4.4, 35.51], [-6.48, 5.12, 34.41], [-5.19, 14.18, 34.41], [-5.76, 3.21, 33.3], [-4.62, 12.21, 33.31], [-2.6, 12.88, 31.86], [-9.07, 6.42, 31.86], [-8.44, 4.55, 30.42], [-1.93, 10.87, 30.42], [-5.18, 14.17, 29.32], [-6.48, 5.13, 29.31], [-4.46, 12.25, 28.22], [-5.91, 3.17, 28.22], [-1.29, 8.95, 26.75], [-2.6, 12.88, 26.76], [-2.08, 10.97, 25.32], [-8.3, 4.45, 25.32], [-0.03, 11.58, 25.38], [-2.61, 6.41, 48.65], [-1.84, 4.43, 48.6], [1.8, 5.81, 48.6], [-1.32, 9.0, 47.16], [-0.02, 5.12, 47.14], [0.6, 3.26, 45.67], [-0.63, 6.99, 45.67], [1.28, 7.71, 44.58], [-2.6, 6.42, 44.6], [2.0, 5.79, 43.49], [-2.03, 4.45, 43.49], [-0.02, 5.12, 42.04], [-1.31, 9.0, 42.04], [-0.68, 7.14, 40.6], [0.66, 3.11, 40.6], [-2.6, 6.42, 39.5], [1.28, 7.71, 39.5], [-1.88, 4.5, 38.39], [1.85, 5.75, 38.4], [-1.31, 9.0, 36.95], [-0.02, 5.12, 36.95], [0.61, 3.26, 35.51], [-0.64, 6.99, 35.51], [1.28, 7.71, 34.41], [-2.6, 6.42, 34.41], [2.0, 5.79, 33.3], [-2.03, 4.45, 33.31], [-0.02, 5.12, 31.86], [-1.31, 9.0, 31.86], [-0.68, 7.14, 30.42], [0.66, 3.11, 30.42], [-2.61, 6.44, 29.31], [1.28, 7.68, 29.33], [-1.88, 4.52, 28.22], [1.85, 5.73, 28.22], [-9.08, 6.47, 26.74], [-0.01, 5.12, 26.76], [0.48, 3.25, 25.28], [-0.5, 6.99, 25.28], [-7.79, 8.76, 24.68], [-0.02, 11.59, 48.65], [0.75, 9.6, 48.6], [-0.78, 0.64, 48.6], [-3.9, 3.83, 47.16], [2.57, 10.29, 47.14], [3.19, 8.43, 45.67], [-3.22, 1.82, 45.67], [-1.31, 2.54, 44.58], [-0.02, 11.59, 44.6], [-0.59, 0.62, 43.49], [0.55, 9.63, 43.49], [2.57, 10.3, 42.04], [-3.9, 3.83, 42.04], [-3.27, 1.97, 40.6], [3.24, 8.28, 40.6], [-0.01, 11.59, 39.5], [-1.31, 2.54, 39.5], [0.7, 9.67, 38.39], [-0.74, 0.58, 38.4], [-3.9, 3.83, 36.95], [2.57, 10.3, 36.95], [3.2, 8.43, 35.51], [-3.22, 1.82, 35.51], [-1.31, 2.54, 34.41], [-0.01, 11.59, 34.41], [-0.59, 0.62, 33.3], [0.55, 9.63, 33.31], [2.57, 10.3, 31.86], [-3.9, 3.83, 31.86], [-3.27, 1.97, 30.42], [3.24, 8.28, 30.42], [-0.02, 11.6, 29.32], [-1.31, 2.57, 29.33], [0.68, 9.66, 28.26], [-0.71, 0.6, 28.26], [-6.49, 11.57, 26.76], [2.57, 10.3, 26.86], [3.12, 8.45, 25.37], [-3.15, 1.79, 25.36], [-5.17, 14.19, 25.37]], "relaxed_positions_A": [[-5.17, 5.18, 7.38], [-2.59, 7.76, 7.35], [-2.58, 7.77, 11.01], [-0.0, 5.17, 11.02], [-5.17, 5.17, 14.68], [-2.59, 7.76, 14.68], [-2.58, 7.72, 18.38], [-5.19, 5.19, 18.37], [-5.24, 5.05, 22.04], [-2.67, 7.73, 22.19], [-5.17, 10.35, 7.38], [-2.59, 12.94, 7.35], [-2.58, 12.94, 11.01], [-0.0, 10.35, 11.02], [-5.17, 10.35, 14.68], [-2.59, 12.93, 14.68], [-2.59, 12.91, 18.28], [-5.16, 10.29, 18.37], [-5.13, 10.4, 22.05], [-2.6, 12.9, 21.82], [0.0, 0.0, 7.38], [-7.76, 7.76, 7.35], [-7.75, 7.77, 11.01], [-5.18, 5.17, 11.02], [0.0, 0.0, 14.68], [-7.76, 7.76, 14.68], [-7.77, 7.76, 18.37], [-10.34, 5.18, 18.36], [5.09, 10.29, 22.01], [-7.7, 7.72, 22.18], [0.0, 5.18, 7.38], [2.59, 7.76, 7.35], [2.6, 7.77, 11.01], [-5.18, 10.35, 11.02], [0.0, 5.17, 14.68], [2.59, 7.76, 14.68], [2.6, 7.73, 18.27], [-0.0, 5.15, 18.4], [-0.01, 5.14, 22.16], [2.55, 7.65, 21.8], [0.0, 10.35, 7.38], [-2.59, 2.59, 7.35], [-2.58, 2.6, 11.01], [5.17, 10.35, 11.02], [0.0, 10.35, 14.68], [-2.59, 2.59, 14.68], [-2.61, 2.58, 18.27], [-0.01, 10.3, 18.36], [0.06, 10.33, 22.02], [-2.57, 2.64, 21.81], [-7.78, 9.0, 48.67], [-7.01, 7.01, 48.63], [-3.37, 8.4, 48.63], [-6.49, 11.59, 47.19], [-5.19, 7.71, 47.16], [-4.57, 5.84, 45.7], [-5.81, 9.58, 45.7], [-3.9, 10.29, 44.61], [-7.78, 9.0, 44.63], [-3.18, 8.38, 43.51], [-7.21, 7.04, 43.51], [-5.19, 7.71, 42.07], [-6.48, 11.59, 42.07], [-5.86, 9.73, 40.62], [-4.52, 5.7, 40.63], [-7.77, 9.0, 39.52], [-3.89, 10.3, 39.52], [-7.05, 7.09, 38.42], [-3.33, 8.33, 38.42], [-6.48, 11.59, 36.98], [-5.19, 7.71, 36.98], [-4.56, 5.85, 35.53], [-5.81, 9.57, 35.53], [-3.89, 10.3, 34.43], [-7.77, 9.0, 34.43], [-3.18, 8.38, 33.33], [-7.21, 7.04, 33.33], [-5.19, 7.71, 31.89], [-6.48, 11.59, 31.89], [-5.86, 9.73, 30.44], [-4.52, 5.7, 30.44], [-7.77, 8.98, 29.32], [-3.89, 10.29, 29.33], [-7.03, 7.08, 28.21], [-3.34, 8.34, 28.21], [-3.87, 3.86, 26.76], [-5.19, 7.71, 26.72], [-4.54, 5.85, 25.29], [-5.84, 9.57, 25.29], [-2.6, 6.68, 24.66], [-5.19, 14.17, 48.67], [-4.43, 12.19, 48.63], [-5.96, 3.22, 48.63], [-9.07, 6.42, 47.19], [-2.61, 12.88, 47.16], [-1.99, 11.02, 45.7], [-8.39, 4.4, 45.7], [-6.48, 5.12, 44.61], [-5.19, 14.17, 44.63], [-5.76, 3.21, 43.51], [-4.62, 12.21, 43.51], [-2.61, 12.88, 42.07], [-9.07, 6.42, 42.07], [-8.44, 4.55, 40.62], [-1.93, 10.87, 40.63], [-5.19, 14.18, 39.52], [-6.48, 5.12, 39.52], [-4.47, 12.26, 38.42], [-5.91, 3.16, 38.42], [-9.07, 6.42, 36.98], [-2.6, 12.88, 36.98], [-1.98, 11.02, 35.53], [-8.4, 4.4, 35.53], [-6.48, 5.12, 34.43], [-5.19, 14.18, 34.43], [-5.76, 3.21, 33.33], [-4.62, 12.21, 33.33], [-2.61, 12.88, 31.89], [-9.07, 6.42, 31.89], [-8.44, 4.55, 30.44], [-1.93, 10.87, 30.44], [-5.18, 14.17, 29.32], [-6.48, 5.13, 29.33], [-4.46, 12.26, 28.22], [-5.91, 3.17, 28.22], [-1.31, 8.94, 26.75], [-2.6, 12.88, 26.76], [-2.07, 10.97, 25.31], [-8.3, 4.45, 25.31], [-0.03, 11.58, 25.34], [-2.61, 6.41, 48.67], [-1.84, 4.43, 48.63], [1.8, 5.81, 48.63], [-1.32, 9.0, 47.19], [-0.02, 5.12, 47.16], [0.6, 3.26, 45.7], [-0.63, 6.99, 45.7], [1.27, 7.71, 44.61], [-2.6, 6.42, 44.63], [2.0, 5.79, 43.51], [-2.03, 4.45, 43.51], [-0.02, 5.12, 42.07], [-1.31, 9.0, 42.07], [-0.68, 7.14, 40.62], [0.66, 3.11, 40.63], [-2.6, 6.42, 39.52], [1.28, 7.71, 39.52], [-1.88, 4.5, 38.42], [1.85, 5.75, 38.42], [-1.31, 9.0, 36.98], [-0.02, 5.12, 36.98], [0.61, 3.26, 35.53], [-0.64, 6.99, 35.53], [1.28, 7.71, 34.43], [-2.6, 6.42, 34.43], [2.0, 5.79, 33.33], [-2.03, 4.45, 33.33], [-0.02, 5.12, 31.89], [-1.31, 9.0, 31.89], [-0.68, 7.14, 30.44], [0.66, 3.11, 30.44], [-2.61, 6.44, 29.32], [1.29, 7.68, 29.34], [-1.88, 4.52, 28.23], [1.85, 5.73, 28.23], [-9.07, 6.48, 26.75], [-0.01, 5.12, 26.76], [0.49, 3.26, 25.28], [-0.51, 6.99, 25.28], [-7.78, 8.75, 24.66], [-0.02, 11.59, 48.67], [0.75, 9.6, 48.63], [-0.78, 0.64, 48.63], [-3.9, 3.83, 47.19], [2.57, 10.29, 47.16], [3.18, 8.43, 45.7], [-3.22, 1.82, 45.7], [-1.31, 2.54, 44.61], [-0.02, 11.59, 44.63], [-0.59, 0.62, 43.51], [0.55, 9.63, 43.51], [2.57, 10.3, 42.07], [-3.9, 3.83, 42.07], [-3.27, 1.97, 40.62], [3.24, 8.28, 40.63], [-0.01, 11.59, 39.52], [-1.31, 2.54, 39.52], [0.7, 9.67, 38.42], [-0.74, 0.57, 38.42], [-3.9, 3.83, 36.98], [2.57, 10.3, 36.98], [3.19, 8.43, 35.53], [-3.22, 1.82, 35.53], [-1.31, 2.54, 34.43], [-0.01, 11.59, 34.43], [-0.59, 0.62, 33.33], [0.55, 9.63, 33.33], [2.57, 10.3, 31.89], [-3.9, 3.83, 31.89], [-3.27, 1.97, 30.44], [3.24, 8.28, 30.44], [-0.02, 11.6, 29.32], [-1.31, 2.57, 29.34], [0.68, 9.65, 28.26], [-0.71, 0.6, 28.26], [-6.5, 11.56, 26.77], [2.57, 10.3, 26.86], [3.13, 8.45, 25.36], [-3.16, 1.79, 25.36], [-5.17, 14.19, 25.33]], "largest_force_eV_per_A": 0.022}, "notes_on_the_results": {"known_limit": "Our DFT code often warns that a k-mesh, which is shifted off Γ, lacks the crystal's symmetry. For 107 bulk crystals with that warning, the HSE06 gaps were within 0.1 eV of VASP's. Its effect on the slabs is untested. ", "warnings": ["Cu₂CdSnS₄'s bare levels, and so the dipole, are those of its partly filled plane, and may be far from a real surface's. So may the line-up, where the crystals hardly bond."]}, "run_times": ["structure search with the learned potential PET-MAD and D3 (210 atoms): 413 s on 16 vCPUs (AMD EPYC).", "r²SCAN+rVV10 potentials and edges of a bulk crystal in our DFT code, 2 runs (2 to 8 atoms): 3 to 5 s each on 16 vCPUs (AMD EPYC).", "HSE06 band edges of a bulk crystal in our DFT code, 2 runs (2 to 8 atoms): 5 to 10 s each on 16 vCPUs (AMD EPYC).", "r²SCAN+rVV10 relaxation of a slab in our DFT code, 3 runs (50 to 210 atoms): 140 to 437 s each on 16 vCPUs (AMD EPYC, Intel Xeon).", "r²SCAN+rVV10 single point of a slab in our DFT code, 3 runs (50 to 210 atoms): 25 to 367 s each on 16 vCPUs (AMD EPYC)."]}